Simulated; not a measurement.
{"series": "Adsorption of InCp on bixbyite In₂O₃(111)", "what_changes": "how the surface is ended", "about": "These values are gathered from the members' own records, and the series may have further members that aren't given here. A pair of members is compared in the methods that have both. The methods disagree on it if two put it in opposite orders, each by more than any stated margin, and it's otherwise too close to tell if one is within that margin. Signs are counted likewise. A percentage is null where the mean size is within the margin. Agreement between methods doesn't show that they're right.", "quantities": [{"quantity": "adsorption energy, in eV", "methods_and_checks": ["Plane-wave PAW DFT, with one adsorbate in a periodic slab's cell. A learned potential proposed the poses, r²SCAN+rVV10 relaxed the best, and the other functionals took its lowest structure, which they relaxed again on metals and left as it was elsewhere, so another form may be lower in them. Each value is for the lowest structure found in which the adsorbate stays whole, counted from the clean slab and the free adsorbate, and is negative for binding. A member that reacted in every start, or in effect in its lowest structure, is missing. Reactions weren't searched for and no barrier was calculated, so a member with no remark on a lower product may be only metastable too. Members can also differ in their cell, as each one's coverage shows, and unlike surfaces in their slab's thickness and in how fully they're ended."], "members": [{"member": "bare bixbyite In₂O₃(111)", "note": "0.6 per nm²; In bonded to the surface's In at 2.81 Å, with 2 In–C bonds much stretched; on a denser k-mesh than usual; this state may have a partly filled band, so its energy may depend more than usual on the coverage; its class is unchecked against measurements; its own record has a doubt", "r²SCAN+rVV10": -1.29, "rev-vdW-DF2": -1.36, "RPBE-D3": -0.98}, {"member": "fluorinated bixbyite In₂O₃(111), with 10.1 F per nm²", "note": "0.6 per nm²; In bonded to the surface's In at 2.70 Å, with 1 In–F bond of the slab opened; its class is unchecked against measurements", "r²SCAN+rVV10": -1.54, "rev-vdW-DF2": -1.29, "RPBE-D3": -1.12, "HSE06-D3": -1.62, "ωB97M-V": -1.45}, {"member": "hydroxylated bixbyite In₂O₃(111), with 3.4 bridging OH per nm²", "note": "0.6 per nm²; no bond to the surface; its class is unchecked against measurements", "r²SCAN+rVV10": -1.01, "rev-vdW-DF2": -0.79, "RPBE-D3": -0.76, "HSE06-D3": -1.03, "ωB97M-V": -1.04}], "agreement": {"margin": 0.05, "all methods": {"on_each_member's_sign": {"agree": 3, "disagree": 0}, "on_each_pair's_order": {"agree": 2, "disagree": 1}}, "rev-vdW-DF2 against r²SCAN+rVV10": {"on_each_member's_sign": {"agree": 3, "disagree": 0}, "on_each_pair's_order": {"agree": 2, "disagree": 1}, "mean_difference": 0.133, "mean_absolute_difference_as_percent_of_the_mean_size": 14.1, "mean_absolute_difference_in_changes_between_members_as_percent_of_their_mean_size": 60.4}, "RPBE-D3 against r²SCAN+rVV10": {"on_each_member's_sign": {"agree": 3, "disagree": 0}, "on_each_pair's_order": {"agree": 3, "disagree": 0}, "mean_difference": 0.327, "mean_absolute_difference_as_percent_of_the_mean_size": 25.5, "mean_absolute_difference_in_changes_between_members_as_percent_of_their_mean_size": 32.1}, "HSE06-D3 against r²SCAN+rVV10": {"on_each_member's_sign": {"agree": 2, "disagree": 0}, "on_each_pair's_order": {"agree": 1, "disagree": 0}, "mean_difference": -0.05, "mean_absolute_difference_as_percent_of_the_mean_size": 3.9, "mean_absolute_difference_in_changes_between_members_as_percent_of_their_mean_size": 11.3}, "ωB97M-V against r²SCAN+rVV10": {"on_each_member's_sign": {"agree": 2, "disagree": 0}, "on_each_pair's_order": {"agree": 1, "disagree": 0}, "mean_difference": 0.03, "mean_absolute_difference_as_percent_of_the_mean_size": 4.7, "mean_absolute_difference_in_changes_between_members_as_percent_of_their_mean_size": 22.6}}}]}